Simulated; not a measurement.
{"formula": "Ra2ScReO6", "space_group": "Fm-3m", "property": "plasma frequency and Fermi velocity", "method": {"name": "r²SCAN", "program": "The DFT code and BoltzTraP2 26.3.1", "known_error": "In our tests on 28 metals, its plasma frequencies missed the measured ones by 13% in the median and were mostly too high, most of all in the magnets Fe and FeSn, at 1.7 and 2.6 times the measured."}, "notes": ["BoltzTraP2 interpolated the bands from 512 irreducible k-points. The sums over the Fermi surface are at 300 K, without spin–orbit coupling, averaged over magnetic domains. The plasma frequency is Drude's, unscreened. All electrons are taken to have one mean free path λ, which isn't calculated. Correlations that make electrons heavier are left out.", "These are the figures of the magnetic order that is given, and can change much with that order.", "The remaining notes are on the crystal's structure and ground state.", "Nearly all the compounds of Ra from which the hull is built are copies of like elements' compounds, so a missing competing phase is likelier than usual.", "Without a U, r²SCAN can turn an insulating oxide or halide with moments into a metal.", "The magnetic orders were compared without spin–orbit coupling, which is strong on Re, and can change which is lowest.", "r²SCAN can give a metal moments that are too large, or that the real one lacks, and can choose the wrong order."], "caution": "The crystal's structure or ground state is in some doubt; see the notes after the results.", "structure": {"cell": {"a": 8.264}, "sites": [["Ra", "8c", 0.25, 0.25, 0.25], ["Sc", "4a", 0, 0, 0], ["Re", "4b", 0.5, 0.5, 0.5], ["O", "24e", 0.2598, 0, 0]], "relaxed_in": "r²SCAN", "starting_structure": "a guess, made by putting other elements into another crystal's structure, with its cell estimated from like compounds, by learned potentials and a fit to DFT's volumes"}, "values": {"plasma_frequency_eV": 1.66, "rms_fermi_velocity_1e5_m_per_s": 1.92, "resistivity_times_mean_free_path_1e-16_ohm_m2": 35.1}, "ground_state": {"method": "r²SCAN", "program": "dft", "energy_above_hull_meV_per_atom": 0, "magnetic_order": "antiferromagnetic"}, "notes_on_the_results": {"notes": ["On their own k-mesh, these sums have 0.41 states per eV and atom at the Fermi level.", "The remaining notes are on the crystal's structure and ground state.", "The Re ions lie on a symmetry axis and, by a rough count from the net moment, may have their d level partly filled. Uniform strains that split it led to no clearly lower state, but no run started from a Jahn–Teller distortion that alternates from ion to ion. So r²SCAN could have missed a gap that needs such a distortion, or an order of the orbitals or charges."]}, "run_times": {"this_property": ["r²SCAN single point with band energies, 7 runs (20 atoms, 392 k-points, spin-polarised): from 44 s (bands at 35 k-points) to 4.0 min (bands at 512 k-points) on 16 vCPUs (Intel Xeon), summing to 15 min.", "BoltzTraP2, band interpolation and Boltzmann transport, 4 runs (20 atoms, 6 bands): from 3 s (35 irreducible k-points) to 4 s (512 irreducible k-points) on 4 vCPUs (AMD EPYC), summing to 14 s.", "Together these used 4.0 vCPU-hours."]}}